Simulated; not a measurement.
{"material": "amorphous Si₇₂Ta₁₄Y₁₄ oxynitride with 22% N", "family": "silicate, aluminate and oxynitride glasses", "design": {"Al": 0, "Mg": 0, "Sr": 0, "La": 0, "Y": 14, "Sc": 0, "Ta": 14, "Ti": 0, "nitrogen": 22}, "nominal_atomic_percent": {"Si": 25.7, "Ta": 5.0, "Y": 5.0, "O": 50.16, "N": 14.15}, "method": "One small cell of this glass, which a learned potential quenched from the melt. r²SCAN in the DFT code relaxed the atoms without spin, in a cell whose volume the potential had set, and HSE06 was run on the result. A gap lies between a cell's highest filled and lowest empty levels at Γ, so tail and defect states count. The formation energy is from the elements' crystals and O₂ and N₂ molecules, with no correction. The quench is many orders of magnitude faster than any real melt's, and the glass has no hydrogen or pores, so a deposited film may be denser or lighter. This composition may crystallise, unmix or lose nitrogen when it is really melted.", "check_against_measurements": "None of these values has been checked against measurements.", "atoms_in_the_cell": {"N": 11, "O": 41, "Si": 20, "Ta": 4, "Y": 5}, "shows_crystalline_order": false, "formation_energy_ev_per_atom": -2.569, "r2scan_gap_ev": 2.886, "hse06_gap_ev": 3.908, "relaxation": {"converged": true, "steps": 8, "energy_change_ev": -0.255, "largest_force_left_ev_per_angstrom": 0.043}, "structure_from_the_learned_potential": {"cubic_cell_side_angstrom": 10.397, "positions_angstrom": {"N": [[9.727, 4.117, 7.41], [5.655, 0.519, 0.021], [8.653, 8.073, 4.801], [2.667, 9.444, 5.212], [9.19, 9.516, 8.832], [3.757, 7.635, 7.365], [0.016, 5.108, 1.514], [8.997, 7.404, 0.172], [2.401, 5.162, 0.094], [7.742, 10.156, 2.651], [8.864, 5.744, 5.383]], "O": [[7.021, 4.633, 7.372], [2.01, 3.994, 6.777], [0.657, 3.436, 9.752], [8.365, 6.355, 2.791], [1.22, 1.116, 6.191], [8.892, 0.364, 5.183], [7.486, 2.591, 5.868], [3.544, 1.848, 9.224], [2.544, 9.972, 8.282], [0.64, 3.297, 4.437], [3.046, 4.237, 4.463], [5.802, 5.343, 1.719], [6.278, 6.409, 4.177], [7.292, 2.402, 1.956], [6.425, 9.402, 4.585], [0.907, 0.718, 9.869], [8.476, 6.513, 7.977], [1.45, 7.611, 1.236], [6.233, 8.028, 2.093], [4.891, 3.555, 6.346], [1.653, 0.965, 3.538], [3.034, 10.39, 0.618], [4.772, 5.556, 8.765], [6.056, 2.112, 8.088], [3.621, 7.559, 10.095], [5.531, 3.345, 10.263], [9.716, 1.815, 2.731], [8.427, 4.027, 9.837], [0.421, 7.595, 3.585], [5.347, 3.416, 3.774], [9.398, 1.83, 8.523], [8.819, 0.723, 0.473], [1.211, 7.3, 9.086], [3.64, 1.67, 5.027], [0.417, 7.848, 6.581], [6.076, 7.698, 9.253], [3.983, 7.043, 2.958], [1.552, 2.992, 1.822], [4.74, 10.05, 2.566], [1.071, 5.901, 5.156], [4.298, 2.075, 1.773]], "Si": [[7.887, 6.625, 4.324], [2.189, 6.826, 10.379], [2.289, 0.717, 5.081], [5.5, 6.634, 2.744], [10.209, 7.077, 5.15], [0.825, 2.314, 3.084], [1.171, 4.201, 0.752], [9.736, 0.562, 9.494], [4.564, 7.191, 8.782], [4.199, 3.19, 4.904], [8.115, 9.623, 4.466], [1.633, 4.416, 5.281], [4.452, 0.549, 1.215], [8.572, 5.189, 6.939], [6.197, 9.443, 2.987], [6.412, 3.163, 6.86], [9.62, 3.461, 8.94], [8.422, 1.205, 2.005], [2.482, 0.537, 9.564], [5.302, 1.886, 9.493]], "Ta": [[9.952, 6.799, 1.834], [9.733, 7.714, 8.804], [2.294, 8.647, 6.922], [5.693, 3.363, 1.918]], "Y": [[6.862, 5.462, 9.613], [3.101, 4.122, 8.57], [9.656, 2.11, 6.111], [7.266, 9.143, 0.028], [2.484, 8.493, 3.094]]}}, "structure_relaxed_by_dft": {"cubic_cell_side_angstrom": 10.397, "positions_angstrom": {"N": [[9.714, 4.085, 7.424], [5.646, 0.536, 10.397], [8.663, 8.079, 4.837], [2.71, 9.442, 5.179], [9.142, 9.518, 8.832], [3.676, 7.58, 7.355], [10.392, 5.122, 1.504], [8.931, 7.417, 0.192], [2.362, 5.174, 0.043], [7.746, 10.164, 2.643], [8.892, 5.74, 5.389]], "O": [[7.023, 4.664, 7.368], [2.042, 3.972, 6.752], [0.596, 3.408, 9.787], [8.383, 6.37, 2.829], [1.24, 1.078, 6.216], [8.893, 0.373, 5.157], [7.479, 2.594, 5.883], [3.528, 1.876, 9.239], [2.599, 9.965, 8.312], [0.657, 3.271, 4.441], [3.058, 4.232, 4.417], [5.843, 5.34, 1.722], [6.277, 6.394, 4.199], [7.324, 2.418, 1.95], [6.419, 9.383, 4.56], [0.905, 0.713, 9.849], [8.509, 6.495, 8.001], [1.443, 7.584, 1.27], [6.26, 8.008, 2.102], [4.904, 3.589, 6.314], [1.665, 0.97, 3.54], [3.025, 0.032, 0.631], [4.777, 5.573, 8.781], [6.023, 2.188, 8.1], [3.601, 7.579, 10.082], [5.488, 3.357, 10.302], [9.735, 1.803, 2.704], [8.369, 3.995, 9.848], [0.417, 7.583, 3.608], [5.358, 3.394, 3.757], [9.364, 1.817, 8.52], [8.817, 0.736, 0.458], [1.168, 7.358, 9.138], [3.641, 1.682, 5.041], [0.469, 7.854, 6.546], [6.043, 7.736, 9.219], [3.999, 6.973, 2.94], [1.557, 3.018, 1.818], [4.752, 10.006, 2.515], [1.09, 5.878, 5.148], [4.333, 2.066, 1.812]], "Si": [[7.886, 6.637, 4.36], [2.186, 6.848, 10.394], [2.299, 0.709, 5.084], [5.533, 6.622, 2.754], [10.237, 7.062, 5.169], [0.842, 2.31, 3.08], [1.146, 4.21, 0.732], [9.73, 0.559, 9.477], [4.535, 7.202, 8.761], [4.195, 3.191, 4.899], [8.101, 9.609, 4.501], [1.659, 4.403, 5.261], [4.456, 0.555, 1.213], [8.593, 5.183, 6.938], [6.216, 9.438, 2.965], [6.413, 3.199, 6.846], [9.574, 3.451, 8.952], [8.432, 1.194, 1.994], [2.487, 0.545, 9.565], [5.282, 1.918, 9.495]], "Ta": [[9.944, 6.809, 1.85], [9.717, 7.705, 8.876], [2.291, 8.689, 6.909], [5.731, 3.362, 1.923]], "Y": [[6.884, 5.496, 9.578], [3.123, 4.137, 8.526], [9.659, 2.096, 6.128], [7.272, 9.167, 10.354], [2.477, 8.393, 3.146]]}}, "run_times": ["a learned potential's quench at 7 K/ps in LAMMPS, 4 melts to a run, 4 runs (398 atoms): 3,208 to 3,601 s each on 4 vCPUs (Intel Xeon).", "a learned potential's quench of 6 small cells in LAMMPS (81 atoms): 176 s on 4 vCPUs (Intel Xeon).", "r²SCAN relaxation, 6 runs (79 to 81 atoms): 52 to 84 s each on 16 vCPUs (AMD EPYC).", "r²SCAN single point, 6 runs (79 to 81 atoms): 6 to 10 s each on 16 vCPUs (AMD EPYC, Intel Xeon).", "HSE06 single point, 6 runs (79 to 81 atoms): 20 to 25 s each on 16 vCPUs (AMD EPYC)."]}